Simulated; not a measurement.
{"material": "P6₃/mmc Cr₂AlC(10-10) on F-43m GaN(110)", "family": "metals on semiconductors and insulators", "design": {"substrate": "GaN F-43m", "film": "Cr2AlC", "fit": 1}, "method": "One abrupt interface between two stoichiometric slabs in vacuum, at 0 K, with the film strained to the substrate. Indices are on the axes of each space group's standard setting. Each crystal was relaxed beforehand in r²SCAN+rVV10 in VASP. The learned potential PET-MAD ranked its faces and endings, and with D3 chose the arrangement, and but for magnetic metals and some other magnets set the film's thinning and inner displacements and each slab's far face, which DFT holds as they are. r²SCAN+rVV10 in our DFT code (PAW, 480 eV, dipole correction) relaxed up to 6 Å on each side of the interface, and the same atoms of each slab alone, for up to three pairs of endings. The values are those of the pair with the highest work of separation less the cost of its two cuts, which is the potential's less what the bare slabs gain in DFT. Band edges are those of the unstrained bulk crystals in HSE06, plus any spin–orbit shift from r²SCAN in VASP, lined up by the atoms' potentials in each slab's middle, and followed to the interface along any field there.", "check_against_measurements": {"summary": "The barriers were compared with published measurements on 249 pairs, whatever face was measured and with a pair's two barriers related by its measured gap, and were 0.45 eV off for electrons and 0.53 for holes (root mean square), with the largest misses on wide gaps. Their differences between two substrates under one metal beat predicting none, though for electrons only narrowly without the gaps of over 5 eV, but those between two metals on one substrate didn't: they were 0.44 eV off against 0.38, though 70% of those measured at 0.2 eV or more had the right sign. The works were compared with those of 62 pairs, mostly from liquid drops on ceramics or glass and then raised by 28% (the median by which the solid metals' calculated surface energies exceed their liquids' measured surface tensions), and were 0.76 J/m² too high on average, most of all on nitrides, SiC and diamond, and their differences were worse than predicting none (1.04 against 0.54 J/m²). The dipole is unchecked. Where two metals' barriers were calculated to differ by 0.65 eV or more, the measured difference was typically a third of that, so a ranking of metals is the calculation's, and may not hold in real contacts. The 25 electron barriers that were calculated at 0.6 eV or less, with 1.5 eV or more for holes, were 0.5 eV too low on average. About a fifth of the library was added after this comparison: most of its magnets, ordered alloys and semimetals, every crystal of over 24 atoms, and those with Pr, Nd or a noble gas. Eleven electron barriers with those metals, seven of them Cr's, were then 0.77 eV off, or 0.43 without Cr on BN, which was 2.2 eV too low. Three more were stopped unfinished.", "properties": {"electron barrier": {"bar": "missed, with an error in a change of substrate of 0.63 eV, against a bar of 0.40 and 1.31 for predicting no change", "least_change_taken_as_resolved": "0.65 eV"}, "hole barrier": {"bar": "missed, with an error in a change of substrate of 0.80 eV, against a bar of 0.40 and 1.71 for predicting no change", "least_change_taken_as_resolved": "0.8 eV"}}, "failed": {"a barrier's change between two metals on one substrate": "an error of 0.44 eV, against a bar of 0.40 and 0.38 for predicting no change", "work of separation": "an error in a change of 1.04 J/m², against a bar of 0.45 and 0.54 for predicting no change"}}, "known_limit": "Against measurements of liquid metals on crystals with a gap, this method's works of separation did worse than predicting no change. They are those of ideal, clean faces, and can be many times the measured ones, above all on diamond, SiC and nitrides. Our DFT code often warns that a k-mesh, which is shifted off Γ, lacks the crystal's symmetry. For 107 bulk crystals with that warning, the HSE06 gaps were within 0.1 eV of VASP's. Its effect on the slabs is untested.", "warnings": ["Cr₂AlC is taken to have no magnetic order, and so has no spin here, whether or not r²SCAN would give it a moment.", "Nothing tests how far the two crystals would react in time, or whether this interface could be grown. Other faces, endings or oxygen contents can give very different values."], "caution": "Some of these results are doubtful; see the notes after them.", "substrate": {"formula": "GaN", "space_group": "F-43m", "lattice_lengths_A": [4.497, 4.497, 4.497], "face": "(110)", "cells_in_the_ending": 1, "outer_planes_before_relaxing": "GaN, GaN at 1.6 Å", "on_the_relaxed_bare_face": "each element's outermost atom lies at a depth of 0.0 Å for N and 0.2 Å for Ga", "hse06_gap_eV": 3.0, "r2scan_rvv10_gap_without_spin_orbit_coupling_eV": 2.14, "spin_orbit_coupling_included": true, "bare_ionisation_energy_eV": 6.66, "bare_electron_affinity_eV": 3.66}, "film": {"formula": "Cr2AlC", "space_group": "P6_3/mmc", "lattice_lengths_A": [2.824, 2.824, 12.603], "face": "(10-10)", "cells_in_the_ending": 1, "outer_planes_before_relaxing": "Al, Cr₂ at 0.8 Å, C₂ at 1.6 Å, Cr₂Al at 2.4 Å", "on_the_relaxed_bare_face": "each element's outermost atom lies at a depth of 0.0 Å for Al, 1.0 Å for Cr and 1.4 Å for C", "note": "The lattice lengths are the unstrained crystal's, and the bare levels the strained film's.", "bare_work_function_eV": 4.43}, "fit": "2 cells of Cr₂AlC(10-10) on 5 of GaN(110), with [1-210] along [1-1-2], in 71.5 Å² and 200 atoms; the film is strained by +4.9% and −4.2% in the plane and +0.6% along its normal", "values": {"electron_barrier_eV": 0.69, "hole_barrier_eV": 2.32, "work_of_separation_J_per_m2": 1.44, "shortest_distance_across_A": 1.87, "interface_dipole_eV": 0.09}, "standard_errors": {}, "definitions": {"electron_barrier_eV": "The substrate's conduction edge less the Fermi level.", "hole_barrier_eV": "The Fermi level less the substrate's valence edge.", "work_of_separation_J_per_m2": "The energy to part the interface into two relaxed slabs, with the film still strained.", "shortest_distance_across_A": "The shortest distance between an atom of the substrate and one of the film.", "interface_dipole_eV": "How far joining raises the film's levels against the substrate's, from where a common vacuum level puts them."}, "search": ["the learned potential PET-MAD, with D3's dispersion, relaxed 32 placings, and has a work of separation of 1.41 J/m² for this one", "GaN ends, before relaxing and in one cell of its face, in GaN, GaN at 1.6 Å", "Cr₂AlC ends, before relaxing and in one cell of its face, in Al, Cr₂ at 0.8 Å, C₂ at 1.6 Å, Cr₂Al at 2.4 Å"], "other_endings": [], "bonding": "shortest distance across 1.87 Å (Al–N, the film's atom first); contacts within 1.17 times their covalent radii and 0.7 Å of both atoms' shortest: Al–N 4.2 per nm² at 1.87–2.02 Å, Cr–N 5.6 per nm² at 2.08–2.38 Å, Cr–Ga 8.4 per nm² at 2.30–2.98 Å, Al–Ga 2.8 per nm² at 2.49–2.51 Å", "structure": {"cell_A": [[3.18, 4.497, 0.0], [-9.539, 8.993, 0.0], [0.0, 0.0, 44.8]], "symbols": "Ga N Ga N Ga N Ga N Ga N Ga N Ga N Ga N Ga N Ga N Ga N Ga N Ga N Ga N Ga N Ga N Ga N Ga N Ga N Ga N Ga N Ga N Ga N Ga N Ga N Ga N Ga N Ga N Ga N Ga N Ga N Ga N Ga N Ga N Ga N Ga N Ga N Ga N Ga N Ga N Ga N Ga N Ga N Ga N Ga N Ga N Ga N Ga N Ga N Ga N Ga N Ga N Ga N Ga N Ga N Ga N Ga N Ga N Ga N Ga N Al Cr Cr C C Cr Cr Al Cr Cr Al C C Cr Cr Al Cr Cr Al C C Cr Cr Al Cr Cr Al C C Cr Cr Al Cr Cr Al C C Cr Cr Al Al Cr Cr C C Cr Cr Al Cr Cr Al C C Cr Cr Al Cr Cr Al C C Cr Cr Al Cr Cr Al C C Cr Cr Al Cr Cr Al C C Cr Cr Al", "substrate_atoms": 120, "positions_from_the_learned_potential_A": [[-4.77, 11.46, 6.98], [-6.36, 7.86, 6.76], [-6.36, 9.01, 8.31], [-4.77, 10.11, 8.35], [-4.77, 11.25, 9.97], [-6.36, 12.38, 9.94], [-6.36, 8.99, 11.53], [-4.77, 10.12, 11.53], [-4.77, 11.24, 13.12], [-6.36, 12.37, 13.12], [-3.18, 8.99, 14.71], [-4.77, 10.12, 14.71], [-4.77, 11.24, 16.3], [-6.36, 7.87, 16.3], [-6.36, 8.99, 17.89], [-4.77, 10.12, 17.89], [-4.78, 11.27, 19.45], [-6.36, 12.38, 19.5], [-6.37, 9.05, 20.96], [-4.77, 10.14, 21.04], [-4.77, 11.29, 22.59], [-6.36, 12.37, 22.73], [-6.37, 9.07, 23.94], [-4.64, 10.19, 24.22], [-1.59, 6.96, 6.98], [-3.18, 3.36, 6.76], [-3.18, 4.51, 8.31], [-1.59, 5.61, 8.35], [-1.59, 6.75, 9.97], [-3.18, 7.88, 9.94], [-3.18, 4.5, 11.53], [-1.59, 5.62, 11.53], [-1.59, 6.74, 13.12], [-3.18, 7.87, 13.12], [-0.0, 4.5, 14.71], [-1.59, 5.62, 14.71], [-1.59, 6.74, 16.3], [-3.18, 3.37, 16.3], [-3.18, 4.5, 17.89], [-1.59, 5.62, 17.89], [-1.59, 6.72, 19.47], [-3.18, 7.86, 19.45], [-3.18, 4.45, 21.07], [-1.59, 5.57, 21.05], [-1.61, 6.65, 22.63], [-3.14, 7.84, 22.49], [-3.21, 4.37, 24.31], [-1.77, 5.61, 24.28], [-4.77, 6.96, 6.98], [-3.18, 7.86, 6.76], [-3.18, 9.01, 8.31], [-4.77, 5.61, 8.35], [-4.77, 6.75, 9.97], [-6.36, 7.88, 9.94], [-3.18, 8.99, 11.53], [-4.77, 5.62, 11.53], [-4.77, 6.74, 13.12], [-6.36, 7.87, 13.12], [-3.18, 4.5, 14.71], [-4.77, 5.62, 14.71], [-4.77, 6.74, 16.3], [-3.18, 7.87, 16.3], [-3.18, 8.99, 17.89], [-4.77, 5.62, 17.89], [-4.76, 6.75, 19.46], [-6.35, 7.86, 19.45], [-3.18, 9.03, 20.97], [-4.75, 5.6, 21.06], [-4.74, 6.76, 22.59], [-6.32, 7.86, 22.49], [-2.94, 8.77, 24.08], [-4.84, 5.95, 24.38], [1.59, 2.47, 6.98], [-6.36, 12.35, 6.76], [0.0, 0.02, 8.31], [-7.95, 10.11, 8.35], [1.59, 2.26, 9.97], [0.0, 3.38, 9.94], [0.0, 0.0, 11.53], [-7.95, 10.12, 11.53], [1.59, 2.25, 13.12], [0.0, 3.37, 13.12], [-6.36, 8.99, 14.71], [-7.95, 10.12, 14.71], [1.59, 2.25, 16.3], [-6.36, 12.37, 16.3], [0.0, 0.0, 17.89], [-7.95, 10.12, 17.89], [1.58, 2.26, 19.48], [-0.0, 3.37, 19.5], [-0.0, 0.02, 21.1], [-7.96, 10.16, 21.1], [1.57, 2.29, 22.75], [-0.04, 3.4, 22.76], [-0.01, 0.1, 24.3], [-7.93, 10.04, 24.21], [-1.59, 2.47, 6.98], [0.0, 3.36, 6.76], [0.0, 4.51, 8.31], [1.59, 5.61, 8.35], [-1.59, 2.26, 9.97], [-3.18, 3.38, 9.94], [0.0, 4.5, 11.53], [1.59, 5.62, 11.53], [-1.59, 2.25, 13.12], [-3.18, 3.37, 13.12], [3.18, 4.5, 14.71], [1.59, 5.62, 14.71], [-1.59, 2.25, 16.3], [-0.0, 3.37, 16.3], [0.0, 4.5, 17.89], [1.59, 5.62, 17.89], [-1.59, 2.23, 19.49], [-3.19, 3.35, 19.48], [0.01, 4.48, 21.08], [1.58, 5.63, 21.1], [-1.58, 2.22, 22.74], [-3.22, 3.32, 22.69], [-0.07, 4.75, 24.2], [1.57, 5.59, 24.31], [1.04, 5.68, 38.04], [-1.52, 5.64, 37.13], [2.02, 3.47, 37.14], [-7.29, 10.66, 36.69], [-1.75, 7.45, 36.69], [-3.35, 6.85, 35.73], [-7.28, 9.02, 35.73], [0.26, 4.56, 35.7], [-0.82, 6.77, 34.95], [2.91, 4.59, 34.96], [-4.52, 9.06, 35.1], [-8.09, 9.59, 34.14], [-2.54, 6.27, 34.14], [-4.25, 5.75, 33.31], [-7.97, 7.86, 33.31], [-0.54, 3.44, 33.32], [-1.62, 5.64, 32.51], [2.11, 3.48, 32.52], [-5.31, 7.93, 32.51], [-7.31, 10.74, 31.72], [-1.74, 7.37, 31.72], [-3.45, 6.86, 30.89], [-7.19, 9.0, 30.9], [0.25, 4.56, 30.88], [-0.81, 6.77, 30.11], [2.89, 4.61, 30.11], [-4.51, 9.06, 30.12], [-8.12, 9.61, 29.28], [-2.51, 6.25, 29.28], [-4.2, 5.73, 28.42], [-8.03, 7.89, 28.42], [-0.54, 3.44, 28.33], [-1.61, 5.68, 27.73], [2.14, 3.46, 27.71], [-5.35, 7.86, 27.82], [-7.37, 10.79, 26.84], [-1.61, 7.34, 26.77], [-3.26, 6.76, 25.94], [-7.21, 9.02, 26.22], [-4.64, 9.0, 25.76], [-0.55, 3.44, 38.04], [-3.11, 3.4, 37.13], [0.43, 1.22, 37.14], [-8.88, 8.41, 36.69], [-3.34, 5.2, 36.69], [-1.76, 9.1, 35.73], [-5.69, 11.27, 35.73], [-1.33, 2.31, 35.7], [-2.41, 4.53, 34.95], [1.32, 2.34, 34.96], [-6.11, 6.81, 35.1], [-6.5, 11.84, 34.14], [-4.13, 4.02, 34.14], [-2.66, 8.0, 33.31], [-6.38, 10.11, 33.31], [1.05, 5.68, 33.32], [-3.21, 3.39, 32.51], [0.52, 1.23, 32.52], [-3.72, 10.18, 32.51], [-8.9, 8.49, 31.72], [-3.33, 5.12, 31.72], [-1.86, 9.11, 30.89], [-5.6, 11.25, 30.9], [-1.34, 2.31, 30.88], [-2.4, 4.51, 30.11], [1.3, 2.36, 30.12], [-6.12, 6.8, 30.13], [-6.53, 11.86, 29.29], [-4.12, 4.0, 29.27], [-2.64, 7.98, 28.41], [-6.4, 10.12, 28.47], [1.05, 5.68, 28.35], [-3.21, 3.4, 27.74], [0.55, 1.21, 27.73], [-3.67, 10.21, 27.76], [-9.04, 8.56, 26.7], [-3.15, 5.05, 26.8], [-4.89, 4.63, 26.15], [-5.59, 11.24, 26.2], [-6.28, 6.78, 25.35]], "relaxed_positions_A": [[-4.77, 11.46, 6.98], [-6.36, 7.86, 6.76], [-6.36, 9.01, 8.31], [-4.77, 10.11, 8.35], [-4.77, 11.25, 9.97], [-6.36, 12.38, 9.94], [-6.36, 8.99, 11.53], [-4.77, 10.12, 11.53], [-4.77, 11.24, 13.12], [-6.36, 12.37, 13.12], [-3.18, 8.99, 14.71], [-4.77, 10.12, 14.71], [-4.77, 11.24, 16.3], [-6.36, 7.87, 16.3], [-6.36, 8.99, 17.89], [-4.77, 10.12, 17.89], [-4.76, 11.26, 19.46], [-6.35, 12.38, 19.49], [-6.36, 9.04, 20.99], [-4.75, 10.13, 21.06], [-4.77, 11.31, 22.61], [-6.36, 12.38, 22.69], [-6.39, 9.13, 23.96], [-4.73, 10.35, 24.3], [-1.59, 6.96, 6.98], [-3.18, 3.36, 6.76], [-3.18, 4.51, 8.31], [-1.59, 5.61, 8.35], [-1.59, 6.75, 9.97], [-3.18, 7.88, 9.94], [-3.18, 4.5, 11.53], [-1.59, 5.62, 11.53], [-1.59, 6.74, 13.12], [-3.18, 7.87, 13.12], [0.0, 4.5, 14.71], [-1.59, 5.62, 14.71], [-1.59, 6.74, 16.3], [-3.18, 3.37, 16.3], [-3.18, 4.5, 17.89], [-1.59, 5.62, 17.89], [-1.59, 6.73, 19.47], [-3.17, 7.87, 19.47], [-3.17, 4.43, 21.08], [-1.58, 5.53, 20.99], [-1.56, 6.58, 22.58], [-3.11, 7.79, 22.51], [-3.19, 4.32, 24.33], [-1.74, 5.55, 24.21], [-4.77, 6.96, 6.98], [-3.18, 7.86, 6.76], [-3.18, 9.01, 8.31], [-4.77, 5.61, 8.35], [-4.77, 6.75, 9.97], [-6.36, 7.88, 9.94], [-3.18, 8.99, 11.53], [-4.77, 5.62, 11.53], [-4.77, 6.74, 13.12], [-6.36, 7.87, 13.12], [-3.18, 4.5, 14.71], [-4.77, 5.62, 14.71], [-4.77, 6.74, 16.3], [-3.18, 7.87, 16.3], [-3.18, 8.99, 17.89], [-4.77, 5.62, 17.89], [-4.75, 6.74, 19.49], [-6.34, 7.86, 19.45], [-3.16, 9.01, 21.03], [-4.74, 5.6, 21.11], [-4.74, 6.76, 22.69], [-6.31, 7.87, 22.52], [-2.7, 8.37, 24.21], [-4.74, 6.27, 24.62], [1.59, 2.47, 6.98], [-6.36, 12.35, 6.76], [0.0, 0.02, 8.31], [-7.95, 10.11, 8.35], [1.59, 2.26, 9.97], [0.0, 3.38, 9.94], [0.0, 0.0, 11.53], [-7.95, 10.12, 11.53], [1.59, 2.25, 13.12], [0.0, 3.37, 13.12], [-6.36, 8.99, 14.71], [-7.95, 10.12, 14.71], [1.59, 2.25, 16.3], [-6.36, 12.37, 16.3], [0.0, 0.0, 17.89], [-7.95, 10.12, 17.89], [1.6, 2.25, 19.48], [0.01, 3.36, 19.47], [0.01, 0.02, 21.1], [-7.94, 10.15, 21.08], [1.59, 2.29, 22.74], [-0.02, 3.38, 22.72], [-0.01, 0.05, 24.34], [-7.96, 10.08, 24.21], [-1.59, 2.47, 6.98], [0.0, 3.36, 6.76], [0.0, 4.51, 8.31], [1.59, 5.61, 8.35], [-1.59, 2.26, 9.97], [-3.18, 3.38, 9.94], [0.0, 4.5, 11.53], [1.59, 5.62, 11.53], [-1.59, 2.25, 13.12], [-3.18, 3.37, 13.12], [3.18, 4.5, 14.71], [1.59, 5.62, 14.71], [-1.59, 2.25, 16.3], [0.0, 3.37, 16.3], [0.0, 4.5, 17.89], [1.59, 5.62, 17.89], [-1.59, 2.23, 19.49], [-3.19, 3.35, 19.47], [0.03, 4.45, 21.07], [1.59, 5.61, 21.08], [-1.56, 2.19, 22.74], [-3.19, 3.27, 22.65], [-0.04, 4.72, 24.16], [1.58, 5.58, 24.3], [1.01, 5.74, 38.1], [-1.55, 5.7, 37.19], [1.99, 3.53, 37.19], [-7.32, 10.71, 36.75], [-1.78, 7.51, 36.74], [-3.38, 6.9, 35.79], [-7.31, 9.07, 35.79], [0.23, 4.61, 35.76], [-0.85, 6.83, 35.0], [2.88, 4.65, 35.01], [-4.55, 9.11, 35.16], [-8.12, 9.65, 34.2], [-2.58, 6.33, 34.2], [-4.29, 5.81, 33.36], [-8.0, 7.92, 33.37], [-0.57, 3.49, 33.38], [-1.65, 5.7, 32.57], [2.08, 3.53, 32.57], [-5.34, 7.99, 32.57], [-7.34, 10.8, 31.78], [-1.77, 7.43, 31.77], [-3.46, 6.91, 30.95], [-7.24, 9.06, 30.95], [0.21, 4.62, 30.93], [-0.85, 6.83, 30.16], [2.87, 4.66, 30.16], [-4.55, 9.11, 30.13], [-8.15, 9.66, 29.33], [-2.55, 6.32, 29.33], [-4.23, 5.81, 28.51], [-8.07, 7.93, 28.51], [-0.57, 3.49, 28.39], [-1.64, 5.74, 27.78], [2.1, 3.5, 27.74], [-5.38, 7.93, 27.79], [-7.42, 10.83, 26.87], [-1.66, 7.4, 26.82], [-3.38, 6.83, 26.09], [-7.25, 9.06, 26.24], [-4.61, 9.04, 25.7], [-0.58, 3.49, 38.1], [-3.14, 3.45, 37.19], [0.4, 1.28, 37.19], [-8.91, 8.46, 36.75], [-3.37, 5.26, 36.74], [-1.79, 9.15, 35.79], [-5.72, 11.32, 35.79], [-1.36, 2.37, 35.76], [-2.44, 4.58, 35.0], [1.29, 2.4, 35.01], [-6.14, 6.86, 35.16], [-6.53, 11.9, 34.2], [-4.17, 4.08, 34.2], [-2.7, 8.06, 33.36], [-6.41, 10.17, 33.37], [1.02, 5.74, 33.38], [-3.24, 3.45, 32.57], [0.49, 1.29, 32.57], [-3.75, 10.24, 32.57], [-8.93, 8.55, 31.78], [-3.36, 5.18, 31.77], [-1.87, 9.17, 30.94], [-5.65, 11.3, 30.95], [-1.38, 2.37, 30.93], [-2.44, 4.57, 30.17], [1.27, 2.4, 30.17], [-6.16, 6.86, 30.15], [-6.59, 11.92, 29.33], [-4.14, 4.06, 29.32], [-2.66, 8.05, 28.45], [-6.45, 10.18, 28.53], [1.02, 5.74, 28.39], [-3.25, 3.46, 27.78], [0.5, 1.24, 27.76], [-3.72, 10.28, 27.75], [-9.08, 8.59, 26.71], [-3.18, 5.12, 26.9], [-4.86, 4.71, 26.1], [-5.68, 11.29, 26.18], [-6.42, 6.8, 25.28]], "largest_force_eV_per_A": 0.074}, "notes_on_the_results": {"warnings": ["The crystals have begun to react or mix, and the values include that. These atoms have lost at least half of their shortest bonds to their own crystal, and are bonded to the other: 1 Ga of GaN (from N to Cr)."]}, "run_times": ["structure search with the learned potential PET-MAD and D3 (200 atoms): 355 s on 16 vCPUs (AMD EPYC).", "r²SCAN+rVV10 potentials and edges of a bulk crystal in our DFT code (2 atoms): 6 s on 16 vCPUs (AMD EPYC).", "HSE06 band edges of a bulk crystal in our DFT code (2 atoms): 4 s on 16 vCPUs (AMD EPYC).", "r²SCAN+rVV10 relaxation of a slab in our DFT code, 3 runs (80 to 200 atoms): 122 to 870 s each on 16 vCPUs (Intel Xeon).", "r²SCAN+rVV10 single point of a slab in our DFT code (200 atoms): 257 s on 60 vCPUs (AMD EPYC).", "r²SCAN+rVV10 single point of a slab in our DFT code, 2 runs (80 to 120 atoms): 137 to 163 s each on 16 vCPUs (Intel Xeon)."]}